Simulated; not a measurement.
{"series": "Si at the Σ11 (332)[1-10] symmetric tilt boundary of bcc metals", "what_changes": "the host", "about": "These values are gathered from the members' own records, and the series may have further members that aren't given here. A pair of members is compared in the methods that have both. The methods disagree on it if two put it in opposite orders, each by more than any stated margin, and it's otherwise too close to tell if one is within that margin. Signs are counted likewise. A percentage is null where the mean size is within the margin. Agreement between methods doesn't show that they're right.", "quantities": [{"quantity": "segregation energy, in eV: the guest's lowest form at the boundary less its lowest in the bulk, so negative where it's bound", "methods_and_checks": ["r²SCAN relaxations, from a learned potential's search, with the other methods as single points on those structures, scaled to their own lattices. They're at 0 K, with one guest in a small periodic cell. In our tests on 14 cases in metals, twice the area moved the lowest segregation energy by 0.04 eV on average (6% of the mean size, and at most 0.20 eV), and the change in the work of separation by 0.05 eV on average (5% of the mean size, and at most 0.39 eV). Harder searches on other potentials found a form over 0.05 eV lower, in the bulk or at the boundary, in none of 40 random cases, and on the faces in 1 of 40. This sort missed its lab check, of segregation energies in metals. Differences between guests' enthalpies in one metal were off by 0.43 eV, or 139% of their measured size. The median of three of our higher-energy boundaries stood for a polycrystal. Ours is the lowest site's energy at 0 K, while a measurement is made hot, and averages over many sites."], "members": [{"member": "Mo", "r²SCAN": -0.68, "PBEsol": -0.51, "RPBE": -0.57}, {"member": "W", "r²SCAN": -1.36, "PBEsol": -1.09, "RPBE": -1.16}], "agreement": {"margin": 0.05, "all methods": {"on_each_member's_sign": {"agree": 2, "disagree": 0}, "on_each_pair's_order": {"agree": 1, "disagree": 0}}, "PBEsol against r²SCAN": {"on_each_member's_sign": {"agree": 2, "disagree": 0}, "on_each_pair's_order": {"agree": 1, "disagree": 0}, "mean_difference": 0.22, "mean_absolute_difference_as_percent_of_the_mean_size": 21.6, "mean_absolute_difference_in_changes_between_members_as_percent_of_their_mean_size": 14.7}, "RPBE against r²SCAN": {"on_each_member's_sign": {"agree": 2, "disagree": 0}, "on_each_pair's_order": {"agree": 1, "disagree": 0}, "mean_difference": 0.155, "mean_absolute_difference_as_percent_of_the_mean_size": 15.2, "mean_absolute_difference_in_changes_between_members_as_percent_of_their_mean_size": 13.2}}}, {"quantity": "change in the ideal work of separation, in eV for each guest, when the boundary is parted into two free faces, with the guest in its lowest form on or just under either face", "methods_and_checks": ["r²SCAN relaxations, from a learned potential's search, with the other methods as single points on those structures, scaled to their own lattices. They're at 0 K, with one guest in a small periodic cell. In our tests on 14 cases in metals, twice the area moved the lowest segregation energy by 0.04 eV on average (6% of the mean size, and at most 0.20 eV), and the change in the work of separation by 0.05 eV on average (5% of the mean size, and at most 0.39 eV). Harder searches on other potentials found a form over 0.05 eV lower, in the bulk or at the boundary, in none of 40 random cases, and on the faces in 1 of 40. This sort passed its lab check, of the sign of a guest's effect on cohesion in metals. Most of those measurements are loose, and the size of the change is unchecked."], "members": [{"member": "Mo", "r²SCAN": -0.66, "PBEsol": -0.76, "RPBE": -0.68}, {"member": "W", "r²SCAN": -1.01, "PBEsol": -1.11, "RPBE": -1.04}], "agreement": {"margin": 0.05, "all methods": {"on_each_member's_sign": {"agree": 2, "disagree": 0}, "on_each_pair's_order": {"agree": 1, "disagree": 0}}, "PBEsol against r²SCAN": {"on_each_member's_sign": {"agree": 2, "disagree": 0}, "on_each_pair's_order": {"agree": 1, "disagree": 0}, "mean_difference": -0.1, "mean_absolute_difference_as_percent_of_the_mean_size": 12.0, "mean_absolute_difference_in_changes_between_members_as_percent_of_their_mean_size": 0.0}, "RPBE against r²SCAN": {"on_each_member's_sign": {"agree": 2, "disagree": 0}, "on_each_pair's_order": {"agree": 1, "disagree": 0}, "mean_difference": -0.025, "mean_absolute_difference_as_percent_of_the_mean_size": 3.0, "mean_absolute_difference_in_changes_between_members_as_percent_of_their_mean_size": 2.9}}}]}